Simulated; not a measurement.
{"property": "local vibrational modes of a defect", "host": "wurtzite AlN", "formula": "AlN", "defect": "B on a site of Al paired with C on a site of N", "symbol": "B_Al–C_N", "charge": "+2", "space_group_of_the_host": "P6_3mc", "series": ["Local modes of B on a site of Al paired with another defect, in wurtzite AlN", "Local modes of B_Al–C_N in wurtzite AlN, by charge", "Local modes of B_Al–C_N(+2) across hosts"], "method": "Every value is calculated by DFT, and not measured, in the plane-wave PAW program VASP 6.6.1, and is in the meta-GGA r²SCAN unless it's under another method's name. The cell has 72 sites, on the lattice of r²SCAN in our DFT code, with one mean-value k-point, a cutoff of 500 eV and the PAW files Al, B_GW, C_GW_new and N_GW_new. Its charge has a uniform background, and its forces no correction for that. Each run began with a rough one in PBEsol, from neutral atoms, whose mismatch in charge can set off a BRMIX warning there. The form and spin that it starts from were the lowest at this charge in HSE06, in a search of many sites, shapes and spins in our DFT code, on an earlier build, in which this charge is stable for some Fermi levels. That leaves out states whose carrier spreads into the host's bands. Such a search misses a lower form in about 4% of cases. r²SCAN relaxed that start, and moved each light atom (B#1 and C#2) by ±0.02 Å along three axes. The other force constants began as the perfect supercell's in r²SCAN, with guessed springs for new bonds. Those that a local mode needs were then calculated, by further moves along it, until at least 95% of it lay along calculated moves. That analysis is by our own code. To compare methods, the screened hybrid HSE06 and the GGAs PBEsol and RPBE were each set to relax the defect in that cell, and to move it there along the highest of those modes, up to three (only the highest of a degenerate set), allowing for a small change in their shape. All keep that one lattice. Each method's own would change its values. There is no dispersion term, spin–orbit coupling, temperature or zero-point expansion of the lattice.", "lab_check": "For modes of heavier atoms, r²SCAN passed a check against 45 measured lines in semiconductors, with none in an oxide. It found no mode for one. Its harmonic values of the rest were 2.0% off on average and 9% at worst, and its changes between defects in one host were 8% off, with the right sign in 269 of the 270 that were over 3%. HSE06 was about 2% off, and PBEsol and RPBE 3 to 4% too low. Over both H and heavier atoms, 45 isotope shifts were 4.6% off. Most of the measured lines were read in abstracts, reviews and tables, and no mode in a gap of the host's bands was among them.", "known_error": "In 95 defects in oxides, nitrides and other crystals with wide gaps, a cell of about twice this size changed local modes by 0.5% on average and 2.6% at most, but for one that relaxed otherwise. A 2×2×2 k-mesh changed those of about 120 defects by 0.2% on average and 3% at most. Harder PAW files at 950 eV changed 115 defects' modes by 0.5% on average and 7% at most. Moving every atom changed three defects' by at most 0.2%. A mode near a band's edge can count as local in one cell and not in another, and one can be missed if it's weakly localised, above all in a gap, or if it lies mostly on a displaced neighbour. Under 1,000 cm⁻¹ HSE06's values, which come from its forces, are now and then rough. ", "definitions": "A local mode here lies outside the perfect crystal's phonon bands (over 1% above their top, or in a gap and 2.5% clear of them), and has at least 30% of its kinetic energy on the light atoms and their neighbours. The defect's other atoms may have modes of their own, which are given apart, and only where they were calculated and lie over 2% above the bands. The point group is that of the atoms within about 3 Å of the defect, to 0.05 Å. Modes that it makes degenerate are given as one, at their mean, since the cell's shape and its k-points can split them, and can lower the point group too. Wavenumbers are harmonic unless they're called anharmonic, and are for each element's commonest isotope. Whether a mode shows in infrared absorption or Raman scattering isn't calculated. A light atom's force constants and own wavenumbers are with every other atom held, along its three principal axes, and aren't lines of a spectrum. Its quartiles are those of the wavenumbers among which its kinetic energy along that axis is shared once all atoms move. Inside the host's bands these are rough, since they rest mostly on the perfect crystal's force constants, and are no sharp lines. A small v is a vacancy.", "structure_in_r²SCAN": {"shape": "One B lies 0.48 Å from a 4-fold site of Al, with 2 N at 1.51 Å and 1 C at 1.54 Å. One C lies between the sites, with 1 B at 1.54 Å, 1 N at 1.57 Å and 2 Al at 2.32 to 2.33 Å. A 4-fold site of N is empty, 2.14 Å from the B and 1.31 Å from the C. Those two atoms are 1.54 Å apart. Of the host's other atoms, these have drawn together: N–Al from 3.08 to 2.20 Å.", "point_group": "Cs", "atoms_Å": {"B#1": "0.000 0.000 0.000", "C#2": "1.139 -0.662 0.800", "N#3": "0.178 1.472 -0.267", "N#4": "-1.193 -0.886 -0.261", "N#5": "0.502 -0.294 2.183", "Al#6": "3.377 -0.114 0.526", "Al#7": "1.793 -2.884 0.532", "Al#8": "1.858 -1.077 -2.838"}, "largest_force_left_eV/Å": 0.005}, "electrons_in_r²SCAN": {"net_spin_μB": 1, "moments_in_the_atoms'_spheres_μB": {"C#2": 0.39}, "least_gap_within_one_spin_at_the_k_point_eV": 2.26, "energies_of_other_net_spins_above_it_unrelaxed_eV": {"3 μB": 3.54}}, "top_of_the_host's_phonon_bands_in_r²SCAN": "898 cm⁻¹, from the force constants of a perfect cell of 160 sites. Those lack the long-range field of the longest longitudinal optical waves, which may lie higher, or in a gap. Without that field a gap among the optical bands can also close, and a mode in it then isn't listed.", "local_modes": [{"r²SCAN_wavenumber_cm⁻¹": 1181, "degeneracy": 1, "lies": "31% above the host's phonon bands", "motion": "It's shared by B#1 and C#2.", "shares_of_its_kinetic_energy": {"B#1": 0.59, "C#2": 0.35, "N#3": 0.02}, "moves_for_a_longest_of_1": {"B#1": "-0.77 0.46 -0.45", "C#2": "0.53 -0.30 0.42", "N#3": "0.07 -0.14 0.04", "N#4": "0.15 0.00 0.04", "N#5": "-0.02 0.01 -0.05"}, "changes_of_bonds_with_those_moves": {"B#1–N#3": -0.57, "B#1–N#4": -0.53, "B#1–C#2": 1.73, "C#2–N#5": -0.11, "C#2–Al#6": -0.37, "C#2–Al#7": -0.38}, "direction_of_B#1's_move": "64° from the c axis", "isotopes_in_r²SCAN": [{"change": "¹⁰B in place of ¹¹B at B#1", "wavenumber_cm⁻¹": 1216, "shift_cm⁻¹": 34.9}, {"change": "¹³C in place of ¹²C at C#2", "wavenumber_cm⁻¹": 1165, "shift_cm⁻¹": -15.7}], "by_method_cm⁻¹": {"r²SCAN": 1181, "HSE06": 1202, "PBEsol": 1169, "RPBE": 1171}, "methods'_range_as_%_of_their_mean": 2.9}, {"r²SCAN_wavenumber_cm⁻¹": 995, "degeneracy": 1, "lies": "11% above the host's phonon bands", "shares_of_its_kinetic_energy": {"B#1": 0.55, "N#3": 0.18, "N#4": 0.16}, "moves_for_a_longest_of_1": {"B#1": "-0.51 -0.86 0.00", "N#3": "0.04 0.50 -0.08", "N#4": "0.39 0.27 0.07"}, "changes_of_bonds_with_those_moves": {"B#1–N#3": 1.41, "B#1–N#4": -1.39}, "direction_of_B#1's_move": "90° from the c axis", "isotopes_in_r²SCAN": [{"change": "¹⁰B in place of ¹¹B at B#1", "wavenumber_cm⁻¹": 1023, "shift_cm⁻¹": 27.3}], "by_method_cm⁻¹": {"r²SCAN": 995, "HSE06": 1030, "PBEsol": 1015, "RPBE": 1008}, "methods'_range_as_%_of_their_mean": 3.4}], "light_atoms_in_r²SCAN": [{"atom": "B#1", "neighbours_Å": {"N#3": 1.506, "N#4": 1.509, "C#2": 1.542}, "principal_axes": [{"axis": "-0.78 0.46 -0.43", "force_constant_eV/Å²": 38.2, "own_wavenumber_cm⁻¹": 971, "quartiles_cm⁻¹": [520, 1180, 1180]}, {"axis": "0.51 0.86 0.00", "force_constant_eV/Å²": 26.6, "own_wavenumber_cm⁻¹": 811, "quartiles_cm⁻¹": [480, 1000, 1000]}, {"axis": "-0.37 0.22 0.90", "force_constant_eV/Å²": 15.1, "own_wavenumber_cm⁻¹": 611, "quartiles_cm⁻¹": [520, 560, 710]}]}, {"atom": "C#2", "neighbours_Å": {"B#1": 1.542, "N#5": 1.566, "Al#6": 2.32, "Al#7": 2.332}, "principal_axes": [{"axis": "-0.67 0.39 -0.63", "force_constant_eV/Å²": 33.9, "own_wavenumber_cm⁻¹": 876, "quartiles_cm⁻¹": [520, 860, 1180]}, {"axis": "0.55 -0.31 -0.77", "force_constant_eV/Å²": 12.2, "own_wavenumber_cm⁻¹": 527, "quartiles_cm⁻¹": [330, 440, 710]}, {"axis": "0.49 0.87 0.01", "force_constant_eV/Å²": 8.41, "own_wavenumber_cm⁻¹": 437, "quartiles_cm⁻¹": [330, 410, 480]}]}], "bonds_by_method_Å": {"mean from B#1 to N#3 and N#4": {"r²SCAN": 1.508, "HSE06": 1.502, "PBEsol": 1.504, "RPBE": 1.508}, "C#2–B#1": {"r²SCAN": 1.542, "HSE06": 1.542, "PBEsol": 1.545, "RPBE": 1.545}}, "host_crystal": {"primitive_cell_Å": ["3.1071 0.0000 0.0000", "-1.5536 2.6908 0.0000", "0.0000 0.0000 4.9789"], "supercell_matrices": {"72 sites": [[-3, -1, -1], [3, 1, -1], [0, -3, 1]]}}, "run_times": ["r²SCAN relaxation, force constants and local modes, in VASP, in the small cell (72 atoms): 4,715 s on 16 vCPUs (AMD EPYC).", "HSE06 relaxation and displacements, in VASP, in the small cell (72 atoms): 1,072 s on 32 vCPUs (Intel Xeon).", "PBEsol relaxation and displacements, in VASP, in the small cell (72 atoms): 323 s on 16 vCPUs (AMD EPYC).", "RPBE relaxation and displacements, in VASP, in the small cell (72 atoms): 314 s on 16 vCPUs (Intel Xeon).", "r²SCAN single point at another spin, in VASP, in the small cell (72 atoms): 120 s on 16 vCPUs (AMD EPYC)."]}